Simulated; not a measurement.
{"formula": "YMg4Al2", "space_group": "Cmmm", "property": "plasma frequency and Fermi velocity", "method": {"name": "r²SCAN", "program": "The DFT code and BoltzTraP2 26.3.1", "known_error": "In our tests on 28 metals, its plasma frequencies missed the measured ones by 13% in the median and were mostly too high, most of all in the magnets Fe and FeSn, at 1.7 and 2.6 times the measured."}, "notes": ["BoltzTraP2 interpolated the bands from 572 irreducible k-points. The sums over the Fermi surface are at 300 K, without spin–orbit coupling. The plasma frequency is Drude's, unscreened. All electrons are taken to have one mean free path λ, which isn't calculated. Correlations that make electrons heavier are left out."], "values": {"plasma_frequency_eV": 4.99, "rms_fermi_velocity_1e5_m_per_s": 7.73, "resistivity_times_mean_free_path_1e-16_ohm_m2": 15.9, "lowest_plasma_frequency_eV": 4.87, "highest_plasma_frequency_eV": 5.06, "resistivity_times_mean_free_path_along_best_axis_1e-16_ohm_m2": 15.4, "resistivity_times_mean_free_path_along_worst_axis_1e-16_ohm_m2": 17.0}, "structure": {"cell": {"a": 4.343, "b": 16.729, "c": 4.331}, "sites": [["Y", "2a", 0, 0, 0], ["Mg", "4i", 0, 0.3198, 0], ["Mg", "4j", 0, 0.1794, 0.5], ["Al", "4j", 0, 0.4263, 0.5]], "relaxed_in": "r²SCAN", "starting_structure": "a guess, made by putting other elements into a known structure and scaling its cell"}, "ground_state": {"method": "r²SCAN", "program": "dft", "energy_above_hull_meV_per_atom": 112, "magnetic_order": "none"}, "notes_on_the_results": {"notes": ["The plasma frequency is 5.06 eV along c, 5.02 along b and 4.87 along a, with a root mean square of 4.99. On their own k-mesh, these sums have 0.36 states per eV and atom at the Fermi level.", "The resistivity times λ is 15.4 × 10⁻¹⁶ Ω m² along b, 15.6 along c and 17.0 along a, with a harmonic mean of 15.9."]}, "run_times": {"this_property": ["r²SCAN single point with band energies (7 atoms, 270 k-points, bands at 88 k-points): 12 s on 4 vCPUs (AMD EPYC).", "r²SCAN single point with band energies, 4 runs (7 atoms, 270 k-points): from 6 s (bands at 240 k-points) to 9 s (bands at 572 k-points) on 16 vCPUs (AMD EPYC), summing to 30 s.", "BoltzTraP2, band interpolation and Boltzmann transport, 3 runs (7 atoms, 7 bands): from 12 s (88 irreducible k-points) to 12 s (572 irreducible k-points) on 4 vCPUs (AMD EPYC), summing to 36 s.", "Together these used 11 vCPU-minutes."]}}